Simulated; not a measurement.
{"reaction": "Cu(Me-amd) + HCl → CuCl + HMe-amd", "what": "Protolysis in the gas: the Cl of HCl takes the place of Me-amd on Cu, and that leaves with its H.", "abbreviations": {"HMe-amd": "N,N'-dimethylacetamidine, C4H10N2", "Me-amd": "N,N'-dimethylacetamidinate, C4H9N2"}, "about": "One reaction of two uncharged molecules in the gas. The first is a precursor for atomic layer or chemical vapour deposition, a fragment of one or the product of its earlier exchanges, and the other a co-reactant, etchant, by-product or radical that it may meet. Such reactions run where doses overlap, and are only analogues of those on a surface. The reaction was listed by rule, so the same pair may react faster in another way, and its molecules may never have been made. Each is taken as a monomer, though some, such as BH3 and many of Al's, dimerise. Formulas show which atoms are joined, and no multiple bonds.", "method": {"program": "PySCF 2.15.1, in Gaussian basis sets with density fitting. Elements beyond Kr have scalar-relativistic core potentials, and lighter ones no relativity.", "search": "The learned potential OrbMol-v2 searched each molecule's shapes, conformers and spins. It sought the path from random guesses with the bonds half made, and by drawing the free molecules together, and followed each saddle down on both sides. Isomers of one complex are taken to interconvert freely.", "structures": "The lowest few forms of each molecule and the lowest path's saddles were relaxed in ωB97X-D3(BJ), in def2-TZVP with def2-SVP on C and H. So were that path's intermediates, and the reactants' complex and the deepest one where the potential binds them by over 34 kJ/mol, in one whole spin. That functional also gave the harmonic vibrations (by finite differences), the dipoles, the Mayer bond orders and the Hirshfeld charges, whose free atoms are spherical, spin-restricted Hartree–Fock ones.", "energies": "Single points on those structures in def2-TZVPD, with no counterpoise correction. ωB97M-V is the main method, and each molecule has the spin that is lowest in it. Open shells are unrestricted, and so is a singlet saddle, pair's complex or molecule with a partly filled d shell, where ωB97X-D3(BJ) finds that lower. Those states were tested for stability only in that functional, from which the others start. The d⁰ molecules of Cr, Ru and Os were tested too, unless a doubt says otherwise, but are taken as open shells only where all four functionals prefer that by 8 kJ/mol or more, since exact exchange favours it. Other singlet molecules are restricted and untested. r²SCAN has no exact exchange, and usually puts barriers too low. Spin–orbit coupling is left out, but for the levels of free O, OH and halogen atoms, which are from separate first-order PBE0 runs in our DFT code.", "CCSD(T)": "On restricted Hartree–Fock orbitals with a frozen core, in def2-TZVPP, plus MP2's change on going to def2-QZVPP. It isn't extrapolated to a complete basis. Transition metals' outer s and p shells, and the d shells of Ga to Br and In to I, are correlated in these valence bases with no counterpoise correction, which overbinds their saddles and complexes (by up to 26 kJ/mol, or 39%, in a few tests in MP2).", "thermal_terms": "Ideal gases at 1 bar, of rigid rotors with unscaled harmonic vibrations, each in one conformer. The entropy of modes under about 100 cm⁻¹ is damped by Grimme's formula. All the methods share these terms.", "rates": "Transition-state theory from the free reactants over each saddle, with Eckart's tunnelling. That is in series with their meeting, as hard spheres 5 Å across, and with the products' parting, by detailed balance with such a meeting (or for a single product, with its falling apart at kT/h). They're forward rates, in the limit of high pressure, with any complex in a steady state. An error of 10 kJ/mol changes one eightfold at 300 °C. The shared entropies' error can be tenfold too, and isn't in the spread."}, "known_errors": ["Against measurements on small molecules, ωB97M-V missed three of our five marks. Its reaction enthalpies are off by 7 kJ/mol on average (8%) in 27 cases with no transition metal, which passed, and by 20 (24%) in 14 with one, which missed. Its 16 rates of abstraction are off threefold on average, which passed. Its 12 other rates are off twentyfold, and their changes between like cases by 106%, which missed. The worst are its only two of transition metals: Ti(NMe2)4 with NH3 is ten million times too slow, for no known reason, and Fe(CO)4 with H2, which changes spin, 20,000 times too fast. Its 20 activation energies are off by 7 kJ/mol (42%), which missed. In that order CCSD(T), which lacks that Ti case, is off by 6%, 16%, elevenfold, eightfold and 21%. Four more cases have no calculated rate. Nearly all the rates are of silanes and germanes, and none is of Mo, W, Ru, Rh or Ir, nor of an exchange between centres, a silylation, an addition to an oxo or a transfer of O.", "In 47 random cases with a rate, most of them small, a separate search from other random starts gave one over ten times higher in 1 (2%), by 300,000 times, and over ten times lower in 2.", "DFT refines only the potential's lowest saddle for a stage, unless that fails. "], "molecules": {"Cu(Me-amd)": {"spin": "singlet", "reacting_bonds": ["Cu–N 2.03 Å, order 0.47; summed over that group's 2 donor atoms, 0.94"], "charges_e": ["Cu +0.38"], "dipole_D": 0.59, "symmetry_number": 1}, "HCl": {"spin": "singlet", "reacting_bonds": ["H–Cl 1.28 Å, order 0.99"], "dipole_D": 1.26, "symmetry_number": 1}, "CuCl": {"spin": "singlet", "reacting_bonds": ["Cu–Cl 2.08 Å, order 0.94"], "charges_e": ["Cu +0.42"], "dipole_D": 5.57, "symmetry_number": 1}, "HMe-amd": {"spin": "singlet", "reacting_bonds": ["H–N 1.00 Å, order 0.97"], "dipole_D": 2.53, "symmetry_number": 1}}, "reaction_enthalpy_at_298_K_kJ_mol": {"ωB97M-V": -78.0, "PW6B95-D3(BJ)": -75.6, "PBE0-D3(BJ)": -77.2, "r²SCAN-D4": -68.0, "CCSD(T)": -59.8, "range": "18.2 kJ/mol, 25% of their mean size", "signs": "agree"}, "of_which_zero_point_kJ_mol": 15.1, "reaction_entropy_at_298_K_J_mol_K": 14.5, "ωB97M-V_reaction_free_energy_at_1_bar_kJ_mol": {"100 °C": -83.7, "200 °C": -85.4, "300 °C": -87.1, "400 °C": -88.7}, "paths": [{"whole_spin": "singlet", "tries": 64, "path": "The lowest found. A lower one may exist.", "stages": [{"no_barrier": "On the potential the free reactants can fall together into the products' complex with no barrier. ωB97X-D3(BJ) single points at 27 places on that approach, from +2 to -300 kJ/mol over those molecules in their lowest spins, show none over 4 kJ/mol, though one between two of them wouldn't show, and that functional and basis tend to bind more than ωB97M-V does."}], "lowest_complexes_found": [{"what": "the products' complex", "enthalpy_over_the_free_reactants_at_298_K_kJ_mol": {"ωB97M-V": -269.6, "PW6B95-D3(BJ)": -267.9, "PBE0-D3(BJ)": -276.5, "r²SCAN-D4": -291.4, "range": "23.5 kJ/mol, 9% of their mean size", "signs": "agree"}, "entropy_at_298_K_J_mol_K": -149.2, "parting": ["Cu–N 1.92 Å, order 0.58", "H–Cl 5.91 Å, order 0.00"], "forming": ["Cu–Cl 2.11 Å, order 0.94", "H–N 1.00 Å, order 0.98"], "charge_on_the_first_reactants_atoms_e": 0.35}, {"what": "the reactants' complex", "enthalpy_over_the_free_reactants_at_298_K_kJ_mol": {"ωB97M-V": -54.6, "PW6B95-D3(BJ)": -54.2, "PBE0-D3(BJ)": -60.4, "r²SCAN-D4": -77.6, "range": "23.4 kJ/mol, 38% of their mean size", "signs": "agree"}, "entropy_at_298_K_J_mol_K": -123.2, "parting": ["Cu–N 2.01 Å, order 0.48; summed over that group's 2 donor atoms, 0.88", "H–Cl 1.29 Å, order 0.94"], "forming": ["Cu–Cl 2.23 Å, order 0.45", "H–N 4.10 Å, order 0.00"], "charge_on_the_first_reactants_atoms_e": -0.15}]}], "rates": {"no_saddle": "The methods enter only by the reaction's free energy, so their agreement says nothing of the rate's error.", "°C": [100, 200, 300, 400], "log10_rate_constant_cm3_per_molecule_and_s": {"hard spheres": [-9.4, -9.3, -9.3, -9.3]}, "ωB97M-V_log10_chance_per_collision": [0.0, 0.0, 0.0, 0.0], "ωB97M-V_limited_at_300_°C_by": "the reactants' meeting, so this is only a ceiling, and the need to line up can make the real rate far lower"}, "doubts": ["Some of these results are doubtful; see the notes after them."], "notes_on_the_results": {"doubts": ["At 100 °C and 1 bar a complex's free energy in ωB97M-V is 130 kJ/mol under both the free reactants' and the products'. So once collisions have cooled it the pair can be held there, and the products may come far more slowly than this rate, which counts only free reactants."]}, "run_times": ["search over shapes, conformers and spins, with the learned potential OrbMol-v2, 4 runs (2 to 16 atoms): 8 to 63 s each on 4 vCPUs (AMD EPYC).", "ωB97X-D3(BJ) relaxations and vibrations, and single points in four functionals, in PySCF, 2 runs (16 atoms): 518 to 1,085 s each on 8 vCPUs (AMD EPYC, Intel Xeon).", "ωB97X-D3(BJ) relaxations and vibrations, and single points in four functionals, in PySCF (2 atoms): 8 s on 4 vCPUs (AMD EPYC).", "ωB97X-D3(BJ) relaxations and vibrations, and single points in four functionals, in PySCF (2 atoms): 22 s on 16 vCPUs (AMD EPYC).", "search for a reaction's path, with the learned potential OrbMol-v2 (18 atoms): 585 s on 16 vCPUs (AMD EPYC).", "ωB97X-D3(BJ) single points along a path, in PySCF (18 atoms): 594 s on 8 vCPUs (AMD EPYC).", "ωB97X-D3(BJ) relaxation of a complex, its vibrations, and single points in four functionals, in PySCF, 2 runs (18 atoms): 1,035 to 1,590 s each on 8 vCPUs (AMD EPYC, Intel Xeon).", "CCSD(T) in a triple-zeta basis, and MP2 in that and a quadruple-zeta one, in PySCF (16 atoms): 3,527 s on 32 vCPUs (Intel Xeon).", "CCSD(T) in a triple-zeta basis, and MP2 in that and a quadruple-zeta one, in PySCF, 2 runs (2 atoms): 4 to 59 s each on 4 vCPUs (AMD EPYC).", "CCSD(T) in a triple-zeta basis, and MP2 in that and a quadruple-zeta one, in PySCF (16 atoms): 1,722 s on 16 vCPUs (AMD EPYC)."]}